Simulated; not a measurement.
{"series": "The 180° wall on (11-20), the Y wall, in LiNbO₃, on its own relaxed lattice, with a defect at (0.25, 0.25, 0.25) of the non-polar parent's rhombohedral cell, in a supercell of 220 sites", "what_changes": "the defect", "about": "These values are gathered from the members' own records, and the series may have further members that aren't given here. A pair of members is compared in the methods that have both. The methods disagree on it if two put it in opposite orders, each by more than any stated margin, and it's otherwise too close to tell if one is within that margin. Signs are counted likewise. A percentage is null where the mean size is within the margin. Agreement between methods doesn't show that they're right.", "quantities": [{"quantity": "the defect's binding energy to the wall, in eV", "methods_and_checks": ["Plane-wave PAW DFT at 0 K in the DFT code. The structures are r²SCAN+rVV10's, and the other methods are single points on those, scaled to their own lattices. No measured binding energy was found. In cells of 1.5 to 2.25 times the area, those of 54 cases in wurtzites changed on average by 7% of their mean size (one more took another form), three in PbTiO₃ by 27% and nine in HfO₂ by 23%."], "members": [{"member": "Ag in place of Li, neutral", "r²SCAN+rVV10": 0.116, "r²SCAN": 0.101, "PBEsol": 0.101, "LDA": 0.119, "HSE06": 0.081}, {"member": "Ca in place of Li, with a charge of +1", "r²SCAN+rVV10": 0.037, "r²SCAN": 0.033, "PBEsol": 0.026, "LDA": 0.028, "HSE06": 0.03}, {"member": "Er in place of Li, with a charge of +2", "r²SCAN+rVV10": 0.034, "r²SCAN": 0.03, "PBEsol": 0.02, "LDA": 0.018, "HSE06": 0.031}, {"member": "Fe in place of Li, with a charge of +2", "r²SCAN+rVV10": 0.037, "r²SCAN": 0.039, "PBEsol": 0.035, "LDA": 0.028, "HSE06": 0.041}, {"member": "In in place of Li, with a charge of +2", "r²SCAN+rVV10": 0.009, "r²SCAN": 0.006, "PBEsol": 0.006, "LDA": 0.008, "HSE06": 0.01}, {"member": "K in place of Li, neutral", "r²SCAN+rVV10": 0.128, "r²SCAN": 0.11, "PBEsol": 0.107, "LDA": 0.136, "HSE06": 0.088}, {"member": "Mg in place of Li, with a charge of +1", "r²SCAN+rVV10": 0.002, "r²SCAN": 0.003, "PBEsol": 0.0, "LDA": -0.003, "HSE06": 0.004}, {"member": "Na in place of Li, neutral", "r²SCAN+rVV10": 0.022, "r²SCAN": 0.02, "PBEsol": 0.019, "LDA": 0.019, "HSE06": 0.018}, {"member": "Nb in place of Li, with a charge of +4", "note": "The lowest place is at an end of the range, so a deeper one may lie beyond it.", "r²SCAN+rVV10": 0.081, "r²SCAN": 0.08, "PBEsol": 0.065, "LDA": 0.063, "HSE06": 0.083}, {"member": "Nd in place of Li, with a charge of +2", "r²SCAN+rVV10": 0.094, "r²SCAN": 0.067, "PBEsol": 0.063, "LDA": 0.119, "HSE06": 0.058}, {"member": "Sc in place of Li, with a charge of +2", "r²SCAN+rVV10": 0.021, "r²SCAN": 0.018, "PBEsol": 0.017, "LDA": 0.019, "HSE06": 0.016}, {"member": "Ta in place of Li, with a charge of +4", "note": "The lowest place is at an end of the range, so a deeper one may lie beyond it.", "r²SCAN+rVV10": 0.075, "r²SCAN": 0.073, "PBEsol": 0.06, "LDA": 0.06, "HSE06": 0.074}, {"member": "Yb in place of Li, with a charge of +2", "r²SCAN+rVV10": 0.026, "r²SCAN": 0.024, "PBEsol": 0.015, "LDA": 0.014, "HSE06": 0.027}, {"member": "Zn in place of Li, with a charge of +1", "r²SCAN+rVV10": 0.007, "r²SCAN": 0.008, "PBEsol": 0.008, "LDA": 0.005, "HSE06": 0.009}, {"member": "a vacancy of Li, with a charge of −1", "r²SCAN+rVV10": 0.107, "r²SCAN": 0.103, "PBEsol": 0.091, "LDA": 0.085, "HSE06": 0.096}], "agreement": {"margin": 0.02, "all methods": {"on_each_member's_sign": {"agree": 8, "disagree": 0, "too_close_to_tell": 7}, "on_each_pair's_order": {"agree": 57, "disagree": 2, "too_close_to_tell": 46}}, "r²SCAN against r²SCAN+rVV10": {"on_each_member's_sign": {"agree": 10, "disagree": 0, "too_close_to_tell": 5}, "on_each_pair's_order": {"agree": 72, "disagree": 0, "too_close_to_tell": 33}, "mean_difference": -0.0054, "mean_absolute_difference_as_percent_of_the_mean_size": 11.2, "mean_absolute_difference_in_changes_between_members_as_percent_of_their_mean_size": 16.2}, "PBEsol against r²SCAN+rVV10": {"on_each_member's_sign": {"agree": 8, "disagree": 0, "too_close_to_tell": 7}, "on_each_pair's_order": {"agree": 66, "disagree": 0, "too_close_to_tell": 39}, "mean_difference": -0.0109, "mean_absolute_difference_as_percent_of_the_mean_size": 20.7, "mean_absolute_difference_in_changes_between_members_as_percent_of_their_mean_size": 20.1}, "LDA against r²SCAN+rVV10": {"on_each_member's_sign": {"agree": 8, "disagree": 0, "too_close_to_tell": 7}, "on_each_pair's_order": {"agree": 66, "disagree": 0, "too_close_to_tell": 39}, "mean_difference": -0.0052, "mean_absolute_difference_as_percent_of_the_mean_size": 18.8, "mean_absolute_difference_in_changes_between_members_as_percent_of_their_mean_size": 26.4}, "HSE06 against r²SCAN+rVV10": {"on_each_member's_sign": {"agree": 10, "disagree": 0, "too_close_to_tell": 5}, "on_each_pair's_order": {"agree": 65, "disagree": 0, "too_close_to_tell": 40}, "mean_difference": -0.00867, "mean_absolute_difference_as_percent_of_the_mean_size": 19.3, "mean_absolute_difference_in_changes_between_members_as_percent_of_their_mean_size": 31.3}}}, {"quantity": "the barrier of the step through the defect, as the mean of its two directions, less the clean wall's, in eV", "methods_and_checks": ["Plane-wave PAW DFT at 0 K in the DFT code. The structures are r²SCAN+rVV10's, and the other methods are single points on those, scaled to their own lattices. These barriers are for a periodic cell, and none has been checked against a measurement. In AlN eight defects' effects on one changed by 100% of their mean size, on average, in a cell of twice the area."], "members": [{"member": "Ag in place of Li, neutral", "note": "Switching carries the defect along, and a wall that leaves it behind wasn't calculated.", "r²SCAN+rVV10": -0.091, "r²SCAN": -0.101, "PBEsol": -0.077, "HSE06": -0.117}, {"member": "Ca in place of Li, with a charge of +1", "note": "Switching carries the defect along, and a wall that leaves it behind wasn't calculated.", "r²SCAN+rVV10": -0.071, "r²SCAN": -0.076, "PBEsol": -0.049, "HSE06": -0.095}, {"member": "Er in place of Li, with a charge of +2", "note": "Switching carries the defect along, and a wall that leaves it behind wasn't calculated.", "r²SCAN+rVV10": -0.087, "r²SCAN": -0.089, "PBEsol": -0.063, "HSE06": -0.116}, {"member": "Fe in place of Li, with a charge of +2", "note": "Switching carries the defect along, and a wall that leaves it behind wasn't calculated.", "r²SCAN+rVV10": 0.545, "r²SCAN": 0.535, "PBEsol": 0.444, "HSE06": 0.578}, {"member": "In in place of Li, with a charge of +2", "note": "Switching carries the defect along, and a wall that leaves it behind wasn't calculated.", "r²SCAN+rVV10": 0.208, "r²SCAN": 0.218, "PBEsol": 0.182, "HSE06": 0.203}, {"member": "K in place of Li, neutral", "note": "Switching carries the defect along, and a wall that leaves it behind wasn't calculated.", "r²SCAN+rVV10": -0.093, "r²SCAN": -0.098, "PBEsol": -0.071, "HSE06": -0.11}, {"member": "Mg in place of Li, with a charge of +1", "note": "Switching carries the defect along, and a wall that leaves it behind wasn't calculated.", "r²SCAN+rVV10": 0.302, "r²SCAN": 0.29, "PBEsol": 0.253, "HSE06": 0.255}, {"member": "Na in place of Li, neutral", "note": "Switching carries the defect along, and a wall that leaves it behind wasn't calculated.", "r²SCAN+rVV10": -0.028, "r²SCAN": -0.042, "PBEsol": -0.026, "HSE06": -0.068}, {"member": "Nb in place of Li, with a charge of +4", "note": "The lowest place is at an end of the range, so a deeper one may lie beyond it. Switching carries the defect along, and a wall that leaves it behind wasn't calculated.", "r²SCAN+rVV10": 1.009, "r²SCAN": 1.024, "PBEsol": 0.944, "HSE06": 1.08}, {"member": "Nd in place of Li, with a charge of +2", "note": "Switching carries the defect along, and a wall that leaves it behind wasn't calculated.", "r²SCAN+rVV10": -0.17, "r²SCAN": -0.177, "PBEsol": -0.139, "HSE06": -0.194}, {"member": "Sc in place of Li, with a charge of +2", "note": "Switching carries the defect along, and a wall that leaves it behind wasn't calculated.", "r²SCAN+rVV10": 0.422, "r²SCAN": 0.437, "PBEsol": 0.412, "HSE06": 0.447}, {"member": "Ta in place of Li, with a charge of +4", "note": "The lowest place is at an end of the range, so a deeper one may lie beyond it. Band 1 has a well on its way. Between its images the highest climbs, upwards and downwards, are 0.13 and 0.04 eV in r²SCAN+rVV10, while the other values count only its top and its ends. Switching carries the defect along, and a wall that leaves it behind wasn't calculated.", "r²SCAN+rVV10": 1.172, "r²SCAN": 1.174, "PBEsol": 1.06, "HSE06": 1.181}, {"member": "Yb in place of Li, with a charge of +2", "note": "Switching carries the defect along, and a wall that leaves it behind wasn't calculated.", "r²SCAN+rVV10": -0.021, "r²SCAN": -0.001, "PBEsol": 0.008, "HSE06": -0.017}, {"member": "Zn in place of Li, with a charge of +1", "note": "Switching carries the defect along, and a wall that leaves it behind wasn't calculated.", "r²SCAN+rVV10": 0.019, "r²SCAN": 0.017, "PBEsol": 0.013, "HSE06": 0.011}, {"member": "a vacancy of Li, with a charge of −1", "note": "Switching carries the defect along, and a wall that leaves it behind wasn't calculated.", "r²SCAN+rVV10": -0.075, "r²SCAN": -0.087, "PBEsol": -0.06, "HSE06": -0.107}], "agreement": {"margin": 0.02, "all methods": {"on_each_member's_sign": {"agree": 13, "disagree": 0, "too_close_to_tell": 2}, "on_each_pair's_order": {"agree": 93, "disagree": 0, "too_close_to_tell": 12}}, "r²SCAN against r²SCAN+rVV10": {"on_each_member's_sign": {"agree": 13, "disagree": 0, "too_close_to_tell": 2}, "on_each_pair's_order": {"agree": 94, "disagree": 0, "too_close_to_tell": 11}, "mean_difference": -0.00113, "mean_absolute_difference_as_percent_of_the_mean_size": 3.3, "mean_absolute_difference_in_changes_between_members_as_percent_of_their_mean_size": 2.9}, "PBEsol against r²SCAN+rVV10": {"on_each_member's_sign": {"agree": 13, "disagree": 0, "too_close_to_tell": 2}, "on_each_pair's_order": {"agree": 94, "disagree": 0, "too_close_to_tell": 11}, "mean_difference": -0.014, "mean_absolute_difference_as_percent_of_the_mean_size": 12.2, "mean_absolute_difference_in_changes_between_members_as_percent_of_their_mean_size": 11.9}, "HSE06 against r²SCAN+rVV10": {"on_each_member's_sign": {"agree": 13, "disagree": 0, "too_close_to_tell": 2}, "on_each_pair's_order": {"agree": 94, "disagree": 0, "too_close_to_tell": 11}, "mean_difference": -0.00733, "mean_absolute_difference_as_percent_of_the_mean_size": 9.1, "mean_absolute_difference_in_changes_between_members_as_percent_of_their_mean_size": 8.0}}}, {"quantity": "the highest climb to pass the defect, in the harder direction, less the clean wall's barrier, in eV", "methods_and_checks": ["Plane-wave PAW DFT at 0 K in the DFT code. The structures are r²SCAN+rVV10's, and the other methods are single points on those, scaled to their own lattices. These barriers are for a periodic cell, and none has been checked against a measurement. In AlN eight defects' effects on one changed by 100% of their mean size, on average, in a cell of twice the area."], "members": [{"member": "Ag in place of Li, neutral", "note": "Switching carries the defect along, and a wall that leaves it behind wasn't calculated.", "r²SCAN+rVV10": 0.116, "r²SCAN": 0.102, "PBEsol": 0.102, "HSE06": 0.083}, {"member": "Ca in place of Li, with a charge of +1", "note": "Switching carries the defect along, and a wall that leaves it behind wasn't calculated.", "r²SCAN+rVV10": 0.037, "r²SCAN": 0.033, "PBEsol": 0.028, "HSE06": 0.032}, {"member": "Er in place of Li, with a charge of +2", "note": "Switching carries the defect along, and a wall that leaves it behind wasn't calculated.", "r²SCAN+rVV10": 0.034, "r²SCAN": 0.03, "PBEsol": 0.028, "HSE06": 0.032}, {"member": "Fe in place of Li, with a charge of +2", "note": "Switching carries the defect along, and a wall that leaves it behind wasn't calculated.", "r²SCAN+rVV10": 0.617, "r²SCAN": 0.606, "PBEsol": 0.505, "HSE06": 0.649}, {"member": "In in place of Li, with a charge of +2", "note": "Switching carries the defect along, and a wall that leaves it behind wasn't calculated.", "r²SCAN+rVV10": 0.332, "r²SCAN": 0.342, "PBEsol": 0.298, "HSE06": 0.328}, {"member": "K in place of Li, neutral", "note": "Switching carries the defect along, and a wall that leaves it behind wasn't calculated.", "r²SCAN+rVV10": 0.128, "r²SCAN": 0.111, "PBEsol": 0.108, "HSE06": 0.089}, {"member": "Mg in place of Li, with a charge of +1", "note": "Switching carries the defect along, and a wall that leaves it behind wasn't calculated.", "r²SCAN+rVV10": 0.387, "r²SCAN": 0.374, "PBEsol": 0.331, "HSE06": 0.335}, {"member": "Na in place of Li, neutral", "note": "Switching carries the defect along, and a wall that leaves it behind wasn't calculated.", "r²SCAN+rVV10": 0.047, "r²SCAN": 0.048, "PBEsol": 0.043, "HSE06": 0.047}, {"member": "Nb in place of Li, with a charge of +4", "note": "The lowest place is at an end of the range, so a deeper one may lie beyond it. Switching carries the defect along, and a wall that leaves it behind wasn't calculated.", "r²SCAN+rVV10": 1.128, "r²SCAN": 1.143, "PBEsol": 1.055, "HSE06": 1.192}, {"member": "Nd in place of Li, with a charge of +2", "note": "Switching carries the defect along, and a wall that leaves it behind wasn't calculated.", "r²SCAN+rVV10": 0.095, "r²SCAN": 0.067, "PBEsol": 0.065, "HSE06": 0.058}, {"member": "Sc in place of Li, with a charge of +2", "note": "Switching carries the defect along, and a wall that leaves it behind wasn't calculated.", "r²SCAN+rVV10": 0.518, "r²SCAN": 0.533, "PBEsol": 0.501, "HSE06": 0.541}, {"member": "Ta in place of Li, with a charge of +4", "note": "The lowest place is at an end of the range, so a deeper one may lie beyond it. Band 1 has a well on its way. Between its images the highest climbs, upwards and downwards, are 0.13 and 0.04 eV in r²SCAN+rVV10, while the other values count only its top and its ends. Switching carries the defect along, and a wall that leaves it behind wasn't calculated.", "r²SCAN+rVV10": 1.297, "r²SCAN": 1.299, "PBEsol": 1.177, "HSE06": 1.299}, {"member": "Yb in place of Li, with a charge of +2", "note": "Switching carries the defect along, and a wall that leaves it behind wasn't calculated.", "r²SCAN+rVV10": 0.076, "r²SCAN": 0.107, "PBEsol": 0.101, "HSE06": 0.095}, {"member": "Zn in place of Li, with a charge of +1", "note": "Switching carries the defect along, and a wall that leaves it behind wasn't calculated.", "r²SCAN+rVV10": 0.069, "r²SCAN": 0.066, "PBEsol": 0.055, "HSE06": 0.055}, {"member": "a vacancy of Li, with a charge of −1", "note": "Switching carries the defect along, and a wall that leaves it behind wasn't calculated.", "r²SCAN+rVV10": 0.108, "r²SCAN": 0.105, "PBEsol": 0.095, "HSE06": 0.099}], "agreement": {"margin": 0.02, "all methods": {"on_each_member's_sign": {"agree": 15, "disagree": 0}, "on_each_pair's_order": {"agree": 88, "disagree": 0, "too_close_to_tell": 17}}, "r²SCAN against r²SCAN+rVV10": {"on_each_member's_sign": {"agree": 15, "disagree": 0}, "on_each_pair's_order": {"agree": 90, "disagree": 0, "too_close_to_tell": 15}, "mean_difference": -0.00153, "mean_absolute_difference_as_percent_of_the_mean_size": 3.4, "mean_absolute_difference_in_changes_between_members_as_percent_of_their_mean_size": 4.2}, "PBEsol against r²SCAN+rVV10": {"on_each_member's_sign": {"agree": 15, "disagree": 0}, "on_each_pair's_order": {"agree": 90, "disagree": 0, "too_close_to_tell": 15}, "mean_difference": -0.0331, "mean_absolute_difference_as_percent_of_the_mean_size": 11.0, "mean_absolute_difference_in_changes_between_members_as_percent_of_their_mean_size": 10.7}, "HSE06 against r²SCAN+rVV10": {"on_each_member's_sign": {"agree": 15, "disagree": 0}, "on_each_pair's_order": {"agree": 89, "disagree": 0, "too_close_to_tell": 16}, "mean_difference": -0.00367, "mean_absolute_difference_as_percent_of_the_mean_size": 6.7, "mean_absolute_difference_in_changes_between_members_as_percent_of_their_mean_size": 8.5}}}]}